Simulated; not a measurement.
{"series": "Adsorption of the monoaminosilanes on fluorinated bixbyite Y₂O₃(111), with 3.1 bridging F per nm²", "what_changes": "the amino group", "about": "These values are gathered from the members' own records, and the series may have further members that aren't given here. A pair of members is compared in the methods that have both. The methods disagree on it if two put it in opposite orders, each by more than any stated margin, and it's otherwise too close to tell if one is within that margin. Signs are counted likewise. A percentage is null where the mean size is within the margin. Agreement between methods doesn't show that they're right.", "quantities": [{"quantity": "adsorption energy, in eV", "methods_and_checks": ["Plane-wave PAW DFT, with one adsorbate in a periodic slab's cell. A learned potential proposed the poses, r²SCAN+rVV10 relaxed the best, and the other functionals took its lowest structure, which they relaxed again on metals and left as it was elsewhere, so another form may be lower in them. Each value is for the lowest structure found in which the adsorbate stays whole, counted from the clean slab and the free adsorbate, and is negative for binding. A member that reacted in every start, or in effect in its lowest structure, is missing. Reactions weren't searched for and no barrier was calculated, so a member with no remark on a lower product may be only metastable too. Members can also differ in their cell, as each one's coverage shows, and unlike surfaces in their slab's thickness and in how fully they're ended."], "members": [{"member": "SiH3(NMe2)", "note": "0.5 per nm²; Si bonded to the surface's O at 1.70 Å; its class is unchecked against measurements", "r²SCAN+rVV10": -1.48, "rev-vdW-DF2": -1.12, "RPBE-D3": -0.97, "HSE06-D3": -1.66, "ωB97M-V": -1.5}, {"member": "SiH3(NiPr2)", "note": "0.5 per nm²; Si bonded to the surface's O at 1.71 Å; its class is unchecked against measurements", "r²SCAN+rVV10": -1.37, "rev-vdW-DF2": -0.97, "RPBE-D3": -0.85, "HSE06-D3": -1.6, "ωB97M-V": -1.4}, {"member": "SiH3(NSi2H6)", "note": "0.5 per nm²; Si bonded to the surface's O at 1.69 Å; its class is unchecked against measurements", "r²SCAN+rVV10": -1.54, "rev-vdW-DF2": -1.16, "RPBE-D3": -0.93, "HSE06-D3": -1.85, "ωB97M-V": -1.56}], "agreement": {"margin": 0.05, "all methods": {"on_each_member's_sign": {"agree": 3, "disagree": 0}, "on_each_pair's_order": {"agree": 2, "disagree": 0, "too_close_to_tell": 1}}, "rev-vdW-DF2 against r²SCAN+rVV10": {"on_each_member's_sign": {"agree": 3, "disagree": 0}, "on_each_pair's_order": {"agree": 2, "disagree": 0, "too_close_to_tell": 1}, "mean_difference": 0.38, "mean_absolute_difference_as_percent_of_the_mean_size": 26.0, "mean_absolute_difference_in_changes_between_members_as_percent_of_their_mean_size": 23.5}, "RPBE-D3 against r²SCAN+rVV10": {"on_each_member's_sign": {"agree": 3, "disagree": 0}, "on_each_pair's_order": {"agree": 2, "disagree": 0, "too_close_to_tell": 1}, "mean_difference": 0.547, "mean_absolute_difference_as_percent_of_the_mean_size": 37.4, "mean_absolute_difference_in_changes_between_members_as_percent_of_their_mean_size": 58.8}, "HSE06-D3 against r²SCAN+rVV10": {"on_each_member's_sign": {"agree": 3, "disagree": 0}, "on_each_pair's_order": {"agree": 3, "disagree": 0}, "mean_difference": -0.24, "mean_absolute_difference_as_percent_of_the_mean_size": 16.4, "mean_absolute_difference_in_changes_between_members_as_percent_of_their_mean_size": 76.5}, "ωB97M-V against r²SCAN+rVV10": {"on_each_member's_sign": {"agree": 3, "disagree": 0}, "on_each_pair's_order": {"agree": 3, "disagree": 0}, "mean_difference": -0.0233, "mean_absolute_difference_as_percent_of_the_mean_size": 1.6, "mean_absolute_difference_in_changes_between_members_as_percent_of_their_mean_size": 5.9}}}]}